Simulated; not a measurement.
{"material": "P6₃/mmc Ti(10-11) on Fd-3m Ge(100)", "family": "metals on semiconductors and insulators", "design": {"substrate": "Ge", "film": "Ti", "fit": 1}, "method": "One abrupt interface between two stoichiometric slabs in vacuum, at 0 K, with the film strained to the substrate. Each crystal was relaxed beforehand in r²SCAN+rVV10 in VASP. The learned potential PET-MAD ranked its faces and endings, and with D3 chose the arrangement, and but for a ferromagnet set the film's thinning and inner displacements and each slab's far face, which DFT holds as they are. r²SCAN+rVV10 in our DFT code (PAW, 480 eV, dipole correction) relaxed up to 6 Å on each side of the interface, and the same atoms of each slab alone, for up to three pairs of endings. The values are those of the pair with the highest work of separation less what its two cuts cost in the potential. Band edges are those of the unstrained bulk crystals in HSE06, plus any spin–orbit shift from r²SCAN in VASP, lined up by the atoms' potentials in each slab's middle, and followed to the interface along any field there.", "check_against_measurements": {"summary": "The barriers were compared with published measurements on 249 pairs, whatever face was measured and with a pair's two barriers related by its measured gap, and were 0.45 eV off for electrons and 0.53 for holes (root mean square), with the largest misses on wide gaps. Their differences between two substrates under one metal beat predicting none, though for electrons only narrowly without the gaps of over 5 eV, but those between two metals on one substrate didn't: they were 0.44 eV off against 0.38, though 70% of those measured at 0.2 eV or more had the right sign. The works were compared with those of 62 pairs, mostly from liquid drops on ceramics or glass and then raised by 28% (the median by which the solid metals' calculated surface energies exceed their liquids' measured surface tensions), and were 0.76 J/m² too high on average, most of all on nitrides, SiC and diamond, and their differences were worse than predicting none (1.04 against 0.54 J/m²). The dipole is unchecked. Where two metals' barriers were calculated to differ by 0.65 eV or more, the measured difference was typically a third of that, so a ranking of metals is the calculation's, and may not hold in real contacts. The 25 electron barriers that were calculated at 0.6 eV or less, with 1.5 eV or more for holes, were 0.5 eV too low on average. About a fifth of the library was added after this comparison: most of its magnets, ordered alloys and semimetals, every crystal of over 24 atoms, and those with Pr, Nd or a noble gas. Eleven electron barriers with those metals, seven of them Cr's, were then 0.77 eV off, or 0.43 without Cr on BN, which was 2.2 eV too low. Three more were stopped unfinished.", "properties": {"electron barrier": {"bar": "missed, with an error in a change of substrate of 0.63 eV, against a bar of 0.40 and 1.31 for predicting no change", "least_change_taken_as_resolved": "0.65 eV"}, "hole barrier": {"bar": "missed, with an error in a change of substrate of 0.80 eV, against a bar of 0.40 and 1.71 for predicting no change", "least_change_taken_as_resolved": "0.8 eV"}}, "failed": {"a barrier's change between two metals on one substrate": "an error of 0.44 eV, against a bar of 0.40 and 0.38 for predicting no change", "work of separation": "an error in a change of 1.04 J/m², against a bar of 0.45 and 0.54 for predicting no change"}}, "known_limit": "Against measurements of liquid metals on crystals with a gap, this method's works of separation did worse than predicting no change. They are those of ideal, clean faces, and can be many times the measured ones, above all on diamond, SiC and nitrides. Our DFT code often warns that a k-mesh, which is shifted off Γ, lacks the crystal's symmetry. For 107 bulk crystals with that warning, the HSE06 gaps were within 0.1 eV of VASP's. Its effect on the slabs is untested. A slab of diamond, Si, Ge or a Si–Ge alloy has its far face, away from the interface, capped with hydrogen, which the counts of atoms include.", "warnings": ["Nothing tests whether the two crystals would react, or whether this interface could be grown. Other faces, endings or oxygen contents can give very different values."], "substrate": {"formula": "Ge", "space_group": "Fd-3m", "lattice_lengths_A": [5.658, 5.658, 5.658], "face": "(100)", "cells_in_the_ending": 1, "outer_planes_before_relaxing": "Ge, Ge at 1.4 Å, Ge at 2.8 Å", "hse06_gap_eV": 0.67, "spin_orbit_coupling_included": true, "bare_ionisation_energy_eV": 4.41, "bare_electron_affinity_eV": 3.74}, "film": {"formula": "Ti", "space_group": "P6_3/mmc", "lattice_lengths_A": [2.93, 2.93, 4.638], "face": "(10-11)", "cells_in_the_ending": 1, "outer_planes_before_relaxing": "Ti, Ti at 0.4 Å, Ti at 2.2 Å, Ti at 2.6 Å", "bare_work_function_eV": 3.93}, "fit": "3 cells of Ti(10-11) on 3 of Ge(100), with [2-1-1-3] along [001], in 48.0 Å² and 90 atoms; the film is strained by +4.5% and −1.1% in the plane and −2.0% along its normal", "values": {"electron_barrier_eV": 0.46, "hole_barrier_eV": 0.21, "work_of_separation_J_per_m2": 3.18, "shortest_distance_across_A": 2.54, "interface_dipole_eV": -0.27}, "standard_errors": {}, "definitions": {"electron_barrier_eV": "The substrate's conduction edge less the Fermi level.", "hole_barrier_eV": "The Fermi level less the substrate's valence edge.", "work_of_separation_J_per_m2": "The energy to part the interface into two relaxed slabs, with the film still strained.", "shortest_distance_across_A": "The shortest distance between an atom of the substrate and one of the film.", "interface_dipole_eV": "How far joining raises the film's levels against the substrate's, from where a common vacuum level puts them."}, "search": ["the learned potential PET-MAD, with D3's dispersion, relaxed 32 placings, and has a work of separation of 3.25 J/m² for this one", "Ge ends, before relaxing and in one cell of its face, in Ge, Ge at 1.4 Å, Ge at 2.8 Å", "Ti ends, before relaxing and in one cell of its face, in Ti, Ti at 0.4 Å, Ti at 2.2 Å, Ti at 2.6 Å"], "other_endings": [], "bonding": "shortest distance across 2.54 Å (Ti–Ge, the film's atom first); contacts within 1.17 times their covalent radii and 0.7 Å of both atoms' shortest: Ti–Ge 25.0 per nm² at 2.54–3.17 Å", "structure": {"cell_A": [[4.001, 4.001, 0.0], [-8.002, 4.001, 0.0], [0.0, 0.0, 48.0]], "symbols": "Ge Ge Ge Ge Ge Ge Ge Ge Ge Ge Ge Ge Ge Ge Ge Ge H H Ge Ge Ge Ge Ge Ge Ge Ge Ge Ge Ge Ge Ge Ge Ge Ge H H Ge Ge Ge Ge Ge Ge Ge Ge Ge Ge Ge Ge Ge Ge Ge Ge H H Ti Ti Ti Ti Ti Ti Ti Ti Ti Ti Ti Ti Ti Ti Ti Ti Ti Ti Ti Ti Ti Ti Ti Ti Ti Ti Ti Ti Ti Ti Ti Ti Ti Ti Ti Ti", "substrate_atoms": 54, "positions_from_the_learned_potential_A": [[-4.0, 6.01, 7.53], [-4.0, 4.01, 8.91], [-2.0, 4.01, 10.32], [-2.0, 6.01, 11.74], [-4.0, 6.0, 13.16], [-4.0, 8.0, 14.57], [-6.0, 4.0, 15.99], [-2.0, 6.0, 17.4], [-4.0, 6.0, 18.82], [-4.0, 4.0, 20.23], [-2.0, 4.0, 21.64], [-2.0, 6.0, 23.06], [-4.0, 6.02, 24.47], [-4.01, 4.06, 25.92], [-2.01, 3.99, 27.36], [-1.39, 6.04, 28.69], [-2.81, 6.02, 6.59], [-5.19, 6.01, 6.59], [0.01, 2.01, 7.53], [0.0, 0.01, 8.91], [-6.0, 4.01, 10.32], [2.0, 2.0, 11.74], [0.0, 2.0, 13.16], [0.0, 4.0, 14.57], [2.0, 4.0, 15.99], [-6.0, 6.0, 17.4], [0.0, 2.0, 18.82], [0.0, 0.0, 20.23], [-6.0, 4.0, 21.64], [-6.0, 6.0, 23.06], [-0.0, 1.96, 24.46], [-4.0, 7.99, 25.92], [-6.0, 4.03, 27.36], [-5.92, 6.06, 28.75], [1.19, 2.02, 6.59], [-1.19, 2.01, 6.59], [-4.0, 2.01, 7.53], [0.0, 4.01, 8.91], [2.0, 4.01, 10.32], [-2.0, 2.0, 11.74], [-0.0, 6.0, 13.16], [-4.0, 4.0, 14.57], [-2.0, 4.0, 15.99], [-2.0, 2.0, 17.4], [-4.0, 2.0, 18.82], [-0.0, 4.0, 20.23], [2.0, 4.0, 21.64], [-2.0, 2.0, 23.06], [-4.0, 2.01, 24.51], [-0.06, 3.94, 25.86], [1.94, 3.95, 27.25], [-2.61, 1.88, 28.64], [-2.81, 2.02, 6.59], [-1.19, 6.01, 6.59], [0.48, 2.75, 41.41], [-2.33, 2.91, 40.99], [0.84, 4.62, 39.41], [-0.64, 2.17, 38.96], [-2.73, 2.63, 37.2], [-0.23, 4.14, 36.79], [-0.99, 1.92, 35.02], [-3.83, 2.14, 34.6], [-0.58, 3.96, 32.84], [-2.0, 1.56, 32.54], [0.01, 5.96, 30.85], [-1.8, 3.82, 30.24], [-0.86, 5.42, 41.41], [-3.67, 5.58, 40.99], [-4.5, 3.29, 39.41], [-1.98, 4.84, 38.96], [-4.06, 5.29, 37.2], [-5.56, 2.81, 36.79], [-2.33, 4.59, 35.02], [-5.16, 4.79, 34.66], [-1.94, 6.52, 32.82], [-3.56, 4.24, 32.41], [-5.7, 4.31, 30.59], [-3.56, 6.21, 30.3], [-6.19, 4.08, 41.41], [3.0, 4.24, 40.99], [-5.83, 5.96, 39.41], [-3.31, 7.5, 38.96], [2.6, 3.96, 37.2], [1.11, 1.48, 36.79], [-3.66, 7.26, 35.02], [1.5, 3.47, 34.61], [0.83, 1.23, 32.81], [-4.74, 6.92, 32.49], [1.12, 3.25, 30.84], [-0.52, 1.1, 30.28]], "relaxed_positions_A": [[-4.0, 6.01, 7.53], [-4.0, 4.01, 8.91], [-2.0, 4.01, 10.32], [-2.0, 6.01, 11.74], [-4.0, 6.0, 13.16], [-4.0, 8.0, 14.57], [-6.0, 4.0, 15.99], [-2.0, 6.0, 17.4], [-4.0, 6.0, 18.82], [-4.0, 4.0, 20.23], [-2.0, 4.0, 21.64], [-2.0, 6.0, 23.06], [-4.0, 6.01, 24.46], [-3.97, 4.04, 25.89], [-1.99, 3.98, 27.37], [-1.26, 6.11, 28.66], [-2.81, 6.02, 6.59], [-5.19, 6.01, 6.59], [0.01, 2.01, 7.53], [0.0, 0.01, 8.91], [-6.0, 4.01, 10.32], [2.0, 2.0, 11.74], [0.0, 2.0, 13.16], [0.0, 4.0, 14.57], [2.0, 4.0, 15.99], [-6.0, 6.0, 17.4], [0.0, 2.0, 18.82], [0.0, 0.0, 20.23], [-6.0, 4.0, 21.64], [-6.0, 6.0, 23.06], [-0.0, 1.97, 24.46], [-4.02, 7.99, 25.91], [-5.98, 4.02, 27.29], [-6.01, 5.98, 28.73], [1.19, 2.02, 6.59], [-1.19, 2.01, 6.59], [-4.0, 2.01, 7.53], [0.0, 4.01, 8.91], [2.0, 4.01, 10.32], [-2.0, 2.0, 11.74], [0.0, 6.0, 13.16], [-4.0, 4.0, 14.57], [-2.0, 4.0, 15.99], [-2.0, 2.0, 17.4], [-4.0, 2.0, 18.82], [0.0, 4.0, 20.23], [2.0, 4.0, 21.64], [-2.0, 2.0, 23.06], [-4.0, 2.0, 24.5], [-0.04, 3.95, 25.86], [1.94, 3.96, 27.29], [-2.61, 1.87, 28.73], [-2.81, 2.02, 6.59], [-1.19, 6.01, 6.59], [0.45, 2.96, 41.52], [-2.36, 3.12, 41.1], [0.81, 4.83, 39.52], [-0.67, 2.38, 39.06], [-2.75, 2.83, 37.3], [-0.25, 4.35, 36.9], [-1.02, 2.13, 35.13], [-3.85, 2.3, 34.67], [-0.68, 4.01, 32.8], [-2.1, 1.51, 32.71], [-0.02, 6.17, 30.94], [-1.77, 3.96, 30.12], [-0.88, 5.62, 41.52], [-3.69, 5.79, 41.1], [-4.52, 3.5, 39.52], [-2.0, 5.04, 39.06], [-4.09, 5.5, 37.3], [-5.59, 3.02, 36.9], [-2.35, 4.8, 35.13], [-5.18, 4.95, 34.74], [-1.9, 6.72, 32.89], [-3.53, 4.48, 32.54], [-5.65, 4.6, 30.83], [-3.36, 6.26, 30.36], [-6.22, 4.29, 41.52], [2.98, 4.45, 41.1], [-5.86, 6.16, 39.52], [-3.33, 7.71, 39.06], [2.58, 4.17, 37.3], [1.08, 1.68, 36.9], [-3.68, 7.47, 35.13], [1.44, 3.66, 34.77], [0.86, 1.6, 32.93], [-4.63, 7.18, 32.48], [1.21, 3.5, 30.72], [-0.53, 1.37, 30.55]], "largest_force_eV_per_A": 0.061}, "run_times": ["structure search with the learned potential PET-MAD and D3 (90 atoms): 206 s on 16 vCPUs (AMD EPYC).", "r²SCAN+rVV10 potentials and edges of a bulk crystal in our DFT code (2 atoms): 3 s on 16 vCPUs (AMD EPYC).", "HSE06 band edges of a bulk crystal in our DFT code (2 atoms): 4 s on 16 vCPUs (AMD EPYC).", "r²SCAN+rVV10 relaxation of a slab in our DFT code, 3 runs (36 to 90 atoms): 73 to 868 s each on 16 vCPUs (AMD EPYC, Intel Xeon).", "r²SCAN+rVV10 single point of a slab in our DFT code, 3 runs (36 to 90 atoms): 37 to 399 s each on 16 vCPUs (AMD EPYC)."]}